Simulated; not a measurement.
{"film": "amorphous In–Ga–Zn oxide (In:Ga:Zn = 3:1:2)", "defect": "one H in an oxygen vacancy", "series": "Single H atoms in oxygen vacancies in amorphous In–Ga–Zn oxide (In:Ga:Zn = 3:1:2), from site to site", "method": "Plane-wave PAW DFT in our DFT code, at the one k-point (¼, ¼, ¼) and at the film's own fixed lattice. r²SCAN found the structures, with the middle of a smooth cutoff at 330 eV in the searches and then at 540 eV. HSE06, DD-PBE0 and HISS are single points at those structures, at 510 eV. DD-PBE0 has 1/ε∞ = 0.26 of exact exchange, by the film's calculated ε∞, and HISS is a double range-separated hybrid. An even number of electrons was relaxed without spin, and then tested for a lower magnetic state in r²SCAN, but in the hybrids only at saddles with a narrow gap. \"HSE06, relaxed\" is no single point, but has each structure converged again in HSE06. At each charge DFT relaxed starting structures about the site, and for a full shell that stayed there a learned potential proposed more. The lowest form at the site was taken, which needn't be the lowest in the cell. Where hops were searched, it then settled, step by step, into any lower minimum that it reaches with its electrons kept, either over less than 0.2 eV or, if that minimum is no hop away, by a way no higher than its lowest hop. Values are for the settled form unless they say otherwise. Only forms with the H on metal were searched, and a hydroxyl beside trapped electrons may lie lower. Further electrons count as the defect's if a metal within 4.2 Å of the H has a good share of them, so their trap may be a new bond beside it. Some starts at −1 moved metals or an O by 1 to 3 Å to make room for one, and how fast such a form arises is unknown. The learned potential followed up only the first round of those starts, and only where that gave a new or lower form. A hop moves an O or H by over 1.5 Å to another site, or changes what an H is bonded to. It keeps any trapped electrons at every minimum and saddle on its way, and in r²SCAN has a barrier back of at least 0.15 eV. Its barrier is r²SCAN's highest saddle over the start, with no zero-point energy or correction for images. Where it has several, those within 0.1 eV of that one were tested too, and some lower ones, as where its prefactor is large. Its rate adds the waiting time over any of them that lengthens the wait by a quarter or more in some method. An untested one may still be the slowest. A rate is along that one way, and counts no time in any minimum but the start. A hop's end may fall further. A single hop may be undone, so these aren't the activation energies of diffusion. Climbing-image nudged elastic bands (NEBs) ran towards the likeliest neighbouring minima. A saddle was sought at each hump, and any that converged was relaxed down both sides, until saddles, or NEBs with no hump, joined the two ends, or a few rounds had run. The lowest hops found are given, with each sort of end in turn. Rates are from harmonic transition-state theory with quantum modes and no thermal expansion, times Skodje and Truhlar's tunnelling factor for a parabolic barrier. A prefactor is one saddle's rate divided by exp(−barrier/kT), so it includes the zero-point energy, which the barrier leaves out. Every method's rate has r²SCAN's prefactor, in which any other mode within 15 cm⁻¹ of zero counts as 15. The modes are the whole cell's, at the lower cutoff. Structures and charges are r²SCAN's. In, Ga and Zn count as bonded to O within 2.65, 2.35 and 2.5 Å, and to H within 2.45, 2.2 and 2.25. A bond to O is broken or made if it passes that by 0.15 Å on both sides. Coordinates are in Å from the O, the vacant site, the H or the middle of two H.", "film's_making": "The film is modelled by 7 cubic, periodic and stoichiometric cells of 168 atoms, with no surface and no hydrogen of their own. A learned potential cooled each from a melt, at 10 K/ps from 1,900 to 700 K, at no pressure. 1 more of this film's cells was dropped for beginning to crystallise. r²SCAN relaxed the cells to zero pressure, though a cube keeps a shear stress of about 1 GPa, and aged them: it put a vacancy (neutral, and +2) or a proton at each O, or a hydride beside each metal atom, relaxed, undid that and relaxed again, and kept any form that was over 0.04 eV lower with no O–O or metal–metal bond. A wider search can still find lower ones. A sputtered or ALD film isn't made so, and its structure may differ.", "known_errors": "At 34 sites r²SCAN's search was repeated with twice the effort and another seed. Of their 50 lowest barriers, 37 stayed within 0.05 eV. The rest moved by a median of 24%, and three several-fold, mostly as the defect began in another form. At the full cutoff and with opposite finite differences, 12 hops' r²SCAN prefactors moved by 0.08 of a decade (root mean square; 20%), but the harmonic approximation itself wasn't tested. Converged again in cells eight times as large, in r²SCAN at the lower cutoff, 61 barriers moved by 0.10 eV (root mean square; 12% of their mean), and most where the defect rearranges the film widely. Nine more had saddles whose filled level lay over r²SCAN's conduction edge or within 0.3 eV of it, and at least four of those ionised. Even with their electrons kept at the defect, the nine fell by 25% on average (17% in HSE06 at those structures), and two by over 75%. At the same structures, 31 r²SCAN barriers differed in VASP by 0.05 eV (root mean square; 6%). Against the RPA at the same structures, 36 barriers of defects with H were on average 12% lower in r²SCAN, and 7 to 8% in HSE06 and DD-PBE0, while HISS's scattered by 12%. For 24 of bare vacancies, the root mean square difference was 5% in HSE06 and DD-PBE0, 10% in r²SCAN and 14% in HISS.", "lab_check": "We found no measured barrier or rate that is known to be this defect's, so these values are unchecked. Models of films' anneals and transistors' drift that were built on like calculations have missed their tests against measurements.", "cell": {"atoms": "In36 Ga12 Zn24 O96", "side_Å": 13.04, "film's_density_g/cm³": 6.19}, "site": "cell 3, site 132 (In2Zn2), an O that was chosen at random, apart from its cell's others", "charges": [{"charge": "+1", "start": {"vacant_O_site_in_the_perfect_film": {"its_metals_(and_how_many_O_each_has)": "Zn at 1.96 Å (4 O), Zn at 2.03 Å (5 O), In at 2.16 Å (6 O), In at 2.23 Å (5 O)", "Bader_charge_e": -1.3, "electron's_potential_energy_over_the_mean_at_O_eV": 0.05}, "hydrogen_is": "H on metal", "hydrogen": [{"nearest_O_Å": 2.77, "its_metals": "Zn at 1.67 Å (3 O), In at 1.95 Å (5 O)", "Bader_charge_e": -0.46}]}, "search": "36 relaxations at neighbouring places, 21 NEBs and 22 saddles", "ionising": "It can give electrons to the conduction band, as it becomes a hydroxyl. In r²SCAN the lowest such way found has its top 1.21 eV over the start. That is only an upper bound, and has no rate, since the band lies well over its true edge at this k-point. That way is lower than any hop that was found at this charge, so in r²SCAN it would probably ionise first.", "hops": [{"hop": "from H on metal to a hydroxyl", "saddles_on_the_way": 1, "H_moves_Å": [2.5], "film's_change": {"furthest_move": "Zn by 1.12 Å", "move_over_0.5_Å": "2 Zn, 3 O and 2 In", "bonds_broken": "2 In–O and 3 Zn–O", "bonds_made": "1 In–O and 2 Zn–O"}, "saddle": {"its_unstable_mode_moves_most": "H", "hydrogen": [{"nearest_O_Å": 1.413, "next_O_Å": 2.56, "between_those_O_Å": 3.2, "nearest_O's_metals": "Zn at 1.94 Å (4 O), Zn at 1.97 Å (4 O), Zn at 2.08 Å (3 O)", "its_metals": "Zn at 1.70 Å (3 O), In at 2.06 Å (5 O)", "Bader_charge_e": -0.05}], "atoms_within_3.5_Å_of_the_moving_H_xyz": "H 0.00 0.00 0.00; O 0.56 -1.24 -0.37; Zn -0.17 0.20 -1.68; In -1.61 0.86 0.96; Zn 0.73 -1.48 1.54; O -0.49 -0.28 2.49; O -2.78 -0.72 -0.04; O 1.35 1.25 -2.29; O -1.17 -1.09 -2.75; O 2.24 2.32 0.72; Zn 1.88 -2.47 -1.17; O 2.53 -0.84 2.16; Zn -2.44 -1.89 -1.49; Ga 2.21 2.41 -1.14", "imaginary_wavenumber_cm⁻¹": 1330}, "end": {"hydrogen_is": "a hydroxyl", "hydrogen": [{"nearest_O_Å": 0.964, "next_O_Å": 2.18, "between_those_O_Å": 2.94, "nearest_O's_metals": "Zn at 1.93 Å (4 O), Zn at 1.95 Å (4 O)", "Bader_charge_e": 0.56}], "trapped_electrons": {"of_the_highest_filled_level": "In with 4 O has 20% (and gains 0.64 e), Zn with 3 O has 19% (and gains 0.44 e)", "closest_of_those_metals": "In–Zn at 2.72 Å, against 3.43 in the perfect film"}}, "end_over_the_start_eV": {"r²SCAN": 0.22, "HSE06": 0.14, "DD-PBE0": 0.15, "HISS": 0.29, "HSE06, relaxed": 0.13}, "barrier_eV": {"r²SCAN": 1.85, "HSE06": 1.91, "DD-PBE0": 1.94, "HISS": 2.17, "HSE06, relaxed": 1.91}, "barrier's_range_across_methods": {"eV": 0.33, "percent_of_their_mean": 17}, "zero-point_change_eV": -0.09, "rates": {"100 °C": {"prefactor_THz": 5200.0, "log10_of_the_rate_per_second": {"r²SCAN": -9.2, "HSE06": -10.0, "DD-PBE0": -10.5, "HISS": -13.7, "HSE06, relaxed": -10.0}, "range_in_decades": 4.4, "H's_rate_over_D's": 4.2}, "250 °C": {"prefactor_THz": 1500.0, "log10_of_the_rate_per_second": {"r²SCAN": -2.6, "HSE06": -3.2, "DD-PBE0": -3.5, "HISS": -5.8, "HSE06, relaxed": -3.2}, "range_in_decades": 3.2, "H's_rate_over_D's": 2.2}, "400 °C": {"prefactor_THz": 960.0, "log10_of_the_rate_per_second": {"r²SCAN": 1.2, "HSE06": 0.7, "DD-PBE0": 0.4, "HISS": -1.3, "HSE06, relaxed": 0.7}, "range_in_decades": 2.4, "H's_rate_over_D's": 1.8}}}, {"hop": "from H on metal to a hydroxyl", "saddles_on_the_way": 2, "H_moves_Å": [2.7], "film's_change": {"furthest_move": "In by 1.38 Å", "move_over_0.5_Å": "1 In, 4 Zn and 4 O", "bonds_broken": "1 In–O and 6 Zn–O", "bonds_made": "4 Zn–O"}, "saddle": {"its_unstable_mode_moves_most": "H", "hydrogen": [{"nearest_O_Å": 1.475, "its_metals": "Zn at 1.63 Å (3 O), In at 2.14 Å (4 O)", "Bader_charge_e": -0.06}], "atoms_within_3.5_Å_of_the_moving_H_xyz": "H 0.00 0.00 0.00; O 1.39 -0.05 -0.49; Zn -0.35 -1.54 0.43; In -2.04 0.64 0.10; Ga 2.23 0.93 0.90; O -1.42 1.83 -1.45; O 1.52 0.58 2.55; O -1.33 2.45 1.28; In -0.04 3.04 -0.45; Zn 2.18 -1.78 -1.35; O -1.32 -2.77 -0.78; Zn -0.10 1.71 2.77; O 1.80 2.69 0.44; In -0.31 1.14 -3.08; O 0.10 -3.00 1.55; Zn 2.53 0.97 -2.10", "imaginary_wavenumber_cm⁻¹": 1094}, "end": {"hydrogen_is": "a hydroxyl", "hydrogen": [{"nearest_O_Å": 1.014, "next_O_Å": 1.64, "between_those_O_Å": 2.64, "nearest_O's_metals": "Ga at 1.96 Å (4 O), Zn at 2.08 Å (3 O), Zn at 2.16 Å (4 O)", "Bader_charge_e": 0.61}], "trapped_electrons": {"of_the_highest_filled_level": "Zn with 3 O has 18% (and gains 0.49 e), In with 4 O has 12% (and gains 0.47 e), In with 5 O has 5% (and gains 0.18 e)", "closest_of_those_metals": "Zn–In at 2.65 Å, against 3.37 in the perfect film"}}, "end_over_the_start_eV": {"r²SCAN": 0.91, "HSE06": 0.76, "DD-PBE0": 0.78, "HISS": 0.9}, "barrier_eV": {"r²SCAN": 1.9, "HSE06": 1.91, "DD-PBE0": 1.93, "HISS": 2.08, "HSE06, relaxed": 1.91}, "barrier's_range_across_methods": {"eV": 0.18, "percent_of_their_mean": 9}, "zero-point_change_eV": -0.02, "rates": {"100 °C": {"prefactor_THz": 16.0, "log10_of_the_rate_per_second": {"r²SCAN": -12.4, "HSE06": -12.6, "DD-PBE0": -12.8, "HISS": -14.9, "HSE06, relaxed": -12.6}, "range_in_decades": 2.4, "H's_rate_over_D's": 2.6}, "250 °C": {"prefactor_THz": 9.5, "log10_of_the_rate_per_second": {"r²SCAN": -5.3, "HSE06": -5.4, "DD-PBE0": -5.6, "HISS": -7.1, "HSE06, relaxed": -5.4}, "range_in_decades": 1.7, "H's_rate_over_D's": 1.9}, "400 °C": {"prefactor_THz": 7.9, "log10_of_the_rate_per_second": {"r²SCAN": -1.3, "HSE06": -1.4, "DD-PBE0": -1.5, "HISS": -2.7, "HSE06, relaxed": -1.4}, "range_in_decades": 1.4, "H's_rate_over_D's": 1.6}}, "notes": ["At the end, relaxing in HSE06 led to another structure, with a move of 0.6 Å, so that has no value."]}, {"hop": "H moves among the metals", "saddles_on_the_way": 2, "H_moves_Å": [4.42], "film's_change": {"furthest_move": "O by 0.90 Å", "move_over_0.5_Å": "3 O and 1 Zn", "bonds_broken": "2 Zn–O", "bonds_made": "1 Zn–O"}, "saddle": {"its_unstable_mode_moves_most": "H", "hydrogen": [{"nearest_O_Å": 2.403, "its_metals": "Zn at 1.68 Å (3 O), Zn at 1.94 Å (3 O)", "Bader_charge_e": -0.4}], "atoms_within_3.5_Å_of_the_moving_H_xyz": "H 0.00 0.00 0.00; Zn 1.33 -0.75 0.69; Zn -0.88 1.70 -0.30; O -0.74 1.00 -2.06; O 2.04 0.94 1.11; O 0.08 -1.50 2.14; O -1.82 -2.03 -0.54; In -1.55 -0.91 -2.31; O -1.86 1.01 2.18; In 1.25 0.59 -2.74; Ga -0.86 -0.23 3.12; In 0.99 2.43 2.04; In -0.84 -3.11 0.92; O 0.36 3.34 0.04; O 2.87 -1.95 0.34", "imaginary_wavenumber_cm⁻¹": 143}, "end": {"hydrogen_is": "H on metal", "hydrogen": [{"nearest_O_Å": 2.34, "its_metals": "Zn at 1.66 Å (3 O), In at 1.90 Å (5 O)", "Bader_charge_e": -0.43}]}, "end_over_the_start_eV": {"r²SCAN": 1.27, "HSE06": 1.23, "DD-PBE0": 1.23, "HISS": 1.21, "HSE06, relaxed": 1.22}, "barrier_eV": {"r²SCAN": 2.1, "HSE06": 2.14, "DD-PBE0": 2.15, "HISS": 2.3, "HSE06, relaxed": 2.13}, "barrier's_range_across_methods": {"eV": 0.2, "percent_of_their_mean": 9}, "zero-point_change_eV": -0.04, "rates": {"100 °C": {"prefactor_THz": 130.0, "log10_of_the_rate_per_second": {"r²SCAN": -14.2, "HSE06": -14.8, "DD-PBE0": -15.0, "HISS": -16.9, "HSE06, relaxed": -14.6}, "range_in_decades": 2.7, "H's_rate_over_D's": 1.4}, "250 °C": {"prefactor_THz": 110.0, "log10_of_the_rate_per_second": {"r²SCAN": -6.2, "HSE06": -6.5, "DD-PBE0": -6.7, "HISS": -8.1, "HSE06, relaxed": -6.4}, "range_in_decades": 1.9, "H's_rate_over_D's": 1.2}, "400 °C": {"prefactor_THz": 110.0, "log10_of_the_rate_per_second": {"r²SCAN": -1.7, "HSE06": -2.0, "DD-PBE0": -2.1, "HISS": -3.2, "HSE06, relaxed": -1.9}, "range_in_decades": 1.5, "H's_rate_over_D's": 1.2}}}]}], "note_on_the_runs": "A run of rough relaxations has up to four, with the time of all and the steps of the longest.", "run_times": ["rough r²SCAN relaxations of a search, in our DFT code, 9 runs (168 atoms): 377 to 588 s each on 8 vCPUs (AMD EPYC).", "rough r²SCAN bands, with their saddles and descents, in our DFT code, 21 runs (168 atoms): 134 to 2,167 s each on 8 vCPUs (AMD EPYC).", "r²SCAN saddle search and single point, in our DFT code, 4 runs (168 atoms): 307 to 425 s each on 8 vCPUs (AMD EPYC).", "single points in HSE06, DD-PBE0, HISS, with the search for lower states, in our DFT code, 6 runs (168 atoms): 39 to 118 s each on one H200.", "HSE06 saddle search and single point, in our DFT code, 3 runs (168 atoms): 31 to 36 s each on one H200.", "r²SCAN relaxation and single point, in our DFT code, 3 runs (168 atoms): 263 to 321 s each on 8 vCPUs (AMD EPYC).", "HSE06 relaxation and single point, in our DFT code, 3 runs (168 atoms): 22 to 47 s each on one H200.", "the whole cell's rough r²SCAN force constants, by finite differences, in our DFT code, 4 runs (168 atoms): 164 to 224 s each on one H200."]}